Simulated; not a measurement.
{"property": "nucleation of a metal on a surface: a small cluster, flat against heaped", "metal": "Co", "atoms": 3, "substrate": "α-cristobalite SiO₂(101) with 4.9 Cl per nm²", "series": ["Co clusters on α-cristobalite SiO₂(101) with 4.9 Cl per nm², by the number of atoms", "Clusters of 3 atoms on α-cristobalite SiO₂(101) with 4.9 Cl per nm², by the metal", "Clusters of 3 Co atoms, by the substrate"], "slab": "The slab was cut from the bulk crystal, with two sheets of tetrahedra. Its lowest layers are held at the bulk's places, and their cut bonds are capped with H. Its top was annealed with the learned potential PET-MAD-S 1.6, and r²SCAN+rVV10 then chose among several forms. Its cell has 104 atoms.", "method": "Plane-wave PAW DFT, with a dipole correction, a 2×2 k-mesh and 0.03 eV of Gaussian smearing, from which the energies are extrapolated to none. r²SCAN+rVV10 (cutoff 570 eV) chose the structures. PBEsol (510 eV) and rev-vdW-DF2 (510 eV) relaxed those again wherever they give a value, with no wider search. All are on r²SCAN+rVV10's lattice. In the DFT code each final energy had a search for lower electronic states with collinear spins, which doesn't try every magnetic order. There is no spin–orbit, zero-point or thermal term, and no vibrations were calculated. The free atom is in each method's lowest state, which needn't be the real atom's.", "search": "The learned potentials PET-MAD-S v1.6.0 and PET-OMat-S v1.0.0 (with D3) and a third one relaxed 454 random, grown and altered starts, some of them as deep as the lone adatom, and any that split or came within 4.3 Å of its periodic image was dropped. r²SCAN+rVV10 at 450 eV on a 1×1 k-mesh shifted off Γ began to relax 30 of their low structures, and went on with 12, of which 5 had the full settings. A potential also chose some of the relaxations' steps, but every structure here ends on DFT's own forces (at most 0.06 eV/Å, or 0.08 in the other relaxed methods).", "definitions": "A cluster is heaped if an atom sits on top of others, or stands over 1.2 Å above one and clearly further from the slab, so an upright one counts. Any other is called flat, and can be tilted, puckered or even three-dimensional. Either may be a saddle. One under which a bond of the slab has parted counts apart, as reacted. Reactions, alloying and defects weren't searched for. But for their difference, the energies are of the lower of flat and heaped, and a positive binding is a gain.", "known_errors": "This method missed our own marks against measurements. In r²SCAN+rVV10, dimers' binding on metals had a median error of 47% (0.09 eV; always guessing the measured median gives 34%), too strong in 6 of 14, with the right sign in 10 of 11 changes over 0.1 eV. Lone atoms' binding, nearly all on metals, had a median error of 26% (0.53 eV; always guessing the measured median gives 15%), too strong in 21 of 26, with the right sign in 48 of 62 changes over 0.1 eV. Whether the flat cluster of six is the lower gave the observed wetting in 50 of 59 pairs, and wrongly said 'wets' in 9 and 'does not wet' in 0, while guessing that metals alone are wetted gets 50. No nitride, silica or passivated face was among these. A search of twice the effort from another seed, on 25 random pairs of this sort, ended over 0.1 eV lower for 8 of 129 structures and as much higher for 1 (by at most 1.2 eV, or 11% of that one's binding against free atoms). It found 6 forms that the first hadn't, and missed 3. With a denser mesh (and a metal one layer thicker) or a wider sheet, the binding per atom of 12 clusters of four against free atoms moved by at most 0.09 eV (2%). Heaped less flat moved by at most 0.11 eV (10% of its mean size), but for one case whose new search missed the lowest heap, by 2.0 eV.", "doubts": ["Some of these results are doubtful; see the notes after them."], "energies_eV": {"heaped less flat, for the whole cluster (positive if flat is lower)": {"r²SCAN+rVV10": -0.24}, "binding per atom, against lone adatoms": {"r²SCAN+rVV10": 1.03, "rev-vdW-DF2": 1.07}, "binding of the last atom, against a lone adatom": {"r²SCAN+rVV10": 1.78, "rev-vdW-DF2": 2.09}, "energy per atom over the bulk metal": {"r²SCAN+rVV10": 3.1, "rev-vdW-DF2": 3.07}, "binding per atom, against free atoms": {"r²SCAN+rVV10": 1.79, "rev-vdW-DF2": 2.1}}, "agreement_on_the_sign": {"binding per atom, against lone adatoms": "all 2 methods agree"}, "changes_of_form": ["In PBEsol the flat cluster reacted with the surface.", "In rev-vdW-DF2 the flat cluster reacted with the surface.", "In PBEsol the heaped cluster reacted with the surface.", "Of the flat structures that r²SCAN+rVV10 followed, 6 reacted with the surface and 1 became heaped. So the one that is given may be barely stable, or a saddle."], "reacted_over_the_lowest_intact_in_r²SCAN+rVV10_eV": -2.79, "structures_in_r²SCAN+rVV10": {"surface_cell_ang": [[12.86, 0.0], [-2.05, 12.69]], "flat": {"shape": "planar", "raised_atoms": 0, "distances_between_neighbours_ang": [2.22, 2.27, 2.28], "each_atom's_nearest_in_the_slab_ang": ["Cl 2.35, O 2.47", "Cl 2.33", "Cl 2.31"], "heights_over_the_clean_slab's_highest_atom_but_H_ang": [0.49, 0.59, 0.54], "largest_move_of_a_slab_atom_but_H_ang": 0.29, "bader_charge_e": 0.15, "atoms'_Hirshfeld_moments_muB": [1.7, 1.7, 1.7], "moment_of_the_cell_muB": 5.0, "highest_filled_and_lowest_empty_level_on_the_mesh_from_the_vacuum_eV": [-3.2, -2.23], "binding_within_the_cluster_lifted_off_and_frozen_eV": 4.38, "binding_of_that_frozen_cluster_to_the_slab_eV": 0.76, "distance_to_its_periodic_image_ang": 10.7, "atoms_from_its_middle_ang": ["Co -0.87 -0.96 -0.05", "Co 1.30 -0.25 0.05", "Co -0.43 1.21 0.00"], "nearest_slab_atoms_ang": ["Cl -0.69 3.27 -1.02", "Cl 3.39 -0.12 -0.96", "Cl -2.29 -2.77 -0.51", "O -0.77 -1.27 -2.50", "Si -2.11 -2.13 -2.46", "O 0.35 1.16 -3.08", "Si -0.58 2.46 -2.92"]}, "heaped": {"shape": "planar", "raised_atoms": 1, "distances_between_neighbours_ang": [2.25, 2.26, 2.28], "each_atom's_nearest_in_the_slab_ang": ["Si 3.80", "O 1.98", "O 2.18, Cl 2.42"], "heights_over_the_clean_slab's_highest_atom_but_H_ang": [1.83, -0.01, -0.21], "largest_move_of_a_slab_atom_but_H_ang": 1.05, "bader_charge_e": 0.5, "atoms'_Hirshfeld_moments_muB": [1.9, 1.5, 1.8], "moment_of_the_cell_muB": 5.0, "highest_filled_and_lowest_empty_level_on_the_mesh_from_the_vacuum_eV": [-3.82, -2.76], "binding_within_the_cluster_lifted_off_and_frozen_eV": 4.38, "binding_of_that_frozen_cluster_to_the_slab_eV": 1.0, "distance_to_its_periodic_image_ang": 10.6, "atoms_from_its_middle_ang": ["Co -0.10 0.04 1.29", "Co 1.18 -0.10 -0.55", "Co -1.08 0.06 -0.74"], "nearest_slab_atoms_ang": ["O 1.85 -0.58 -2.35", "O -0.94 -0.65 -2.80", "Si 0.37 -1.51 -2.15", "Cl -3.35 0.90 -0.60", "O -1.96 2.64 -2.43", "Si -3.26 1.70 -2.49", "Cl -0.26 -3.13 -0.92", "Si 2.72 0.15 -3.49"]}, "reacted": {"shape": "planar", "distances_between_neighbours_ang": [2.32, 2.33, 2.78], "each_atom's_nearest_in_the_slab_ang": ["Cl 2.27, Si 2.32", "Cl 2.13, Si 2.31, Cl 2.38", "O 2.17, Cl 2.46"], "heights_over_the_clean_slab's_highest_atom_but_H_ang": [-0.14, -0.04, -0.57], "slab_bonds_parted": {"Cl–Si": 2}, "largest_move_of_a_slab_atom_but_H_ang": 2.65, "bader_charge_e": 1.53, "atoms'_Hirshfeld_moments_muB": [2.1, 2.2, 2.2], "moment_of_the_cell_muB": 7.0, "highest_filled_and_lowest_empty_level_on_the_mesh_from_the_vacuum_eV": [-5.74, -4.48], "distance_to_its_periodic_image_ang": 10.1, "atoms_from_its_middle_ang": ["Co -0.68 1.36 0.11", "Co -0.52 -1.42 0.21", "Co 1.20 0.06 -0.32"], "nearest_slab_atoms_ang": ["Cl -1.71 -3.08 0.82", "O 2.42 0.54 -2.05", "Cl -0.01 0.16 1.91", "Si -0.03 -1.88 -2.01", "Si 0.06 2.73 -1.60", "Cl 3.43 -0.82 0.23", "Cl -3.29 1.67 -0.13", "Si 1.24 0.55 -3.23", "Si 3.82 -0.23 -1.72", "O 0.52 -0.87 -3.21", "O -1.49 -2.37 -2.62", "O 0.28 1.80 -2.97", "O -1.15 3.76 -2.06", "O 0.91 -3.23 -2.20"]}}, "lone_adatom": {"binding_against_the_free_atom_eV": {"r²SCAN+rVV10": 0.76, "rev-vdW-DF2": 1.03}, "in_r²SCAN+rVV10": {"each_atom's_nearest_in_the_slab_ang": ["O 2.11, Si 2.27, Cl 2.31"], "heights_over_the_clean_slab's_highest_atom_but_H_ang": [-1.14], "largest_move_of_a_slab_atom_but_H_ang": 0.49, "bader_charge_e": 0.37, "atoms'_Hirshfeld_moments_muB": [1.4], "moment_of_the_cell_muB": 1.0, "highest_filled_and_lowest_empty_level_on_the_mesh_from_the_vacuum_eV": [-4.43, -2.5]}}, "free_atom's_unpaired_electrons": {"r²SCAN+rVV10": 3.0, "PBEsol": 3.0, "rev-vdW-DF2": 3.0, "HSE06+D3(BJ)": 3.0}, "bulk_metal_cohesive_energy_eV": {"r²SCAN+rVV10": 4.89, "PBEsol": 5.82, "rev-vdW-DF2": 5.17}, "fcc_Co_over_the_hcp_that_is_the_reference_eV": {"r²SCAN+rVV10": -0.04, "PBEsol": 0.02, "rev-vdW-DF2": 0.02}, "clean_slab_in_r²SCAN+rVV10": {"band_edges_from_the_vacuum_on_a_2x2_mesh_through_Gamma_eV": [-8.56, -1.8]}, "other_runs": "Those of the lone adatom, the clean slab and the other references are in this pair's record of two atoms, and each smaller cluster's in its own.", "notes_on_the_results": {"doubts": ["The lone adatom lies 1.1 Å below the slab's highest atom but H, and so in the surface or a hollow of it.", "Under the heaped cluster, a slab atom over 4.5 Å away moved by 0.5 Å, so its energy may include a change of the surface itself.", "With 1, 2 and 3 Co a reacted structure lies lower in r²SCAN+rVV10, so the intact ones that the energies use are only metastable."]}, "run_times": ["relaxations with a learned potential, and not DFT, 4 runs (107 atoms): 1 to 16 s each on one shared H100.", "search for a cluster's structures on the learned potential PET-MAD-S v1.6.0 (107 atoms): 463 s on 8 vCPUs (Intel Xeon).", "search for a cluster's structures on the learned potential PET-OMat-S v1.0.0 (107 atoms): 424 s on 8 vCPUs (Intel Xeon).", "r²SCAN+rVV10 points of a first look at a cluster, in the DFT code, 13 runs (107 atoms): 233 to 1,998 s each on 8 vCPUs (AMD EPYC, AMD EPYC 9755, Intel Xeon).", "r²SCAN+rVV10 points of a first look at a cluster (first steps chosen on PET-MAD-S v1.6.0, corrected to them), in the DFT code, 6 runs (107 atoms): 204 to 877 s each on 8 vCPUs (AMD EPYC, Intel Xeon).", "r²SCAN+rVV10 points of a first look at a cluster (first steps chosen on PET-OMat-S v1.0.0, corrected to them), in the DFT code, 6 runs (107 atoms): 284 to 802 s each on 8 vCPUs (AMD EPYC, AMD EPYC 9755, Intel Xeon).", "r²SCAN+rVV10 points that relax a cluster (first steps chosen on PET-MAD-S v1.6.0, corrected to them), in the DFT code, 5 runs (107 atoms): 1,043 to 4,296 s each on 8 vCPUs (AMD EPYC 9755, Intel Xeon).", "r²SCAN+rVV10 points that relax a cluster, in the DFT code, 3 runs (107 atoms): 702 to 1,212 s each on 8 vCPUs (AMD EPYC 9755, Intel Xeon).", "r²SCAN+rVV10 points that relax a cluster, with the search for lower states, in the DFT code, 2 runs (107 atoms): 2,441 to 2,486 s each on 16 vCPUs (AMD EPYC).", "r²SCAN+rVV10 points that relax a cluster, with the search for lower states (first steps chosen on PET-MAD-S v1.6.0, corrected to them), in the DFT code (107 atoms): 788 s on 16 vCPUs (Intel Xeon).", "search for a cluster's structures at the lone adatom's depth, on the learned potential PET-MAD-S v1.6.0, 2 runs (107 atoms): 173 to 184 s each on 16 vCPUs (AMD EPYC).", "search for a cluster's structures at the lone adatom's depth, on the learned potential PET-OMat-S v1.0.0, 2 runs (107 atoms): 197 to 204 s each on 16 vCPUs (AMD EPYC).", "r²SCAN+rVV10 points that relax a cluster (first steps chosen on PET-OMat-S v1.0.0, corrected to them), in the DFT code, 2 runs (107 atoms): 491 to 1,321 s each on 8 vCPUs (Intel Xeon).", "r²SCAN+rVV10 points that relax a cluster, with the search for lower states (first steps chosen on PET-OMat-S v1.0.0, corrected to them), in the DFT code (107 atoms): 1,048 s on 16 vCPUs (Intel Xeon).", "r²SCAN+rVV10 points of a first look at a cluster (first steps chosen on PET-MAD-S v1.6.0, corrected to them), in the DFT code, 2 runs (107 atoms): 20 to 27 s each on one H100.", "r²SCAN+rVV10 points of a first look at a cluster (first steps chosen on PET-OMat-S v1.0.0, corrected to them), in the DFT code, 3 runs (107 atoms): 22 to 27 s each on one H100.", "r²SCAN+rVV10 points that relax a cluster (first steps chosen on PET-OMat-S v1.0.0, corrected to them), in the DFT code (107 atoms): 46 s on one H100.", "r²SCAN+rVV10 points that relax a cluster (first steps chosen on PET-MAD-S v1.6.0, corrected to them), in the DFT code (107 atoms): 58 s on one H100.", "r²SCAN+rVV10 points that relax a cluster, with the search for lower states (first steps chosen on PET-MAD-S v1.6.0, corrected to them), in the DFT code (107 atoms): 212 s on one H100.", "PBEsol points that relax a cluster, with the search for lower states, in the DFT code, 5 runs (107 atoms): 185 to 2,726 s each on 16 vCPUs (AMD EPYC, AMD EPYC 9755, Intel Xeon).", "rev-vdW-DF2 points that relax a cluster, with the search for lower states, in the DFT code, 3 runs (107 atoms): 947 to 1,379 s each on 16 vCPUs (Intel Xeon).", "r²SCAN+rVV10 single points of a cluster lifted off its slab, with the search for lower states, in the DFT code, 2 runs (3 atoms): 415 to 632 s each on 8 vCPUs (AMD EPYC, Intel Xeon)."]}